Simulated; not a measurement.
{"formula": "Zr2(PO4)2(SeO4)", "space_group": "Cc", "property": "phonon spectrum", "method": {"name": "harmonic phonons by finite displacements in r²SCAN", "program": "Our DFT code for the forces and phonopy 4.13 for the interpolation, with our own scripts for the force constants and sums", "known_error": "In our tests of r²SCAN, 11 of 136 crystals with a measured structure had an imaginary mode, and in 7 crystals whose lowest mode was at 20i to 73i cm⁻¹, VASP's lay within 9 cm⁻¹ of it."}, "notes": ["The force constants are from frozen waves at 6 distinct wavevectors, on a superlattice that is at least 17 Å across.", "The LO–TO splitting is from Born charges and ε∞ found by perturbation theory in our DFT code with r²SCAN.", "The optical frequencies at Γ are without the shift of the longitudinal modes.", "The zone's boundary is listed only where a wave doubles the cell.", "The dispersion's lines are in the reciprocal axes of the conventional cell, and run from Γ up to the wave that doubles the primitive cell. A point with * is interpolated, which is least sure for the lowest branches, and can make a real mode imaginary. At ζ = 0 the longitudinal modes have their shift for that direction. Only the lowest and the highest modes are listed, and … stands for the rest.", "A negative frequency is an imaginary one.", "Wavevectors q are in the reciprocal axes of the conventional cell.", "The remaining notes are on the crystal's structure and ground state.", "The gap in r²SCAN is typically 20 to 30% too narrow, by our tests."], "caution": "Some of these results are doubtful; see the notes after them.", "structure": {"cell": {"a": 15.538, "b": 9.019, "c": 9.275, "beta": 124.07}, "sites": [["Zr", "4a", 0, 0.2306, 0], ["Zr", "4a", 0.2155, 0.2543, 0.6441], ["P", "4a", 0.1124, 0.0274, 0.8272], ["P", "4a", 0.2472, 0.3933, 0.3257], ["Se", "4a", 0.4588, 0.0964, 0.8075], ["O", "4a", 0.0332, 0.068, 0.1702], ["O", "4a", 0.0485, 0.1234, 0.8715], ["O", "4a", 0.0617, 0.3231, 0.4692], ["O", "4a", 0.1473, 0.3209, 0.1747], ["O", "4a", 0.1702, 0.1279, 0.7764], ["O", "4a", 0.1859, 0.072, 0.4809], ["O", "4a", 0.2422, 0.4389, 0.7904], ["O", "4a", 0.2549, 0.368, 0.4967], ["O", "4a", 0.3447, 0.3296, 0.3446], ["O", "4a", 0.3646, 0.1668, 0.8156], ["O", "4a", 0.463, 0.0821, 0.3317], ["O", "4a", 0.4433, 0.127, 0.6218]], "relaxed_in": "r²SCAN", "starting_structure": "a guess, made by putting other elements into another crystal's structure, and relaxing or resizing it with learned potentials"}, "values": {"has_imaginary_modes": true, "most_imaginary_frequency_cm-1": -23, "most_imaginary_at": "Γ", "highest_frequency_cm-1": 1202, "optical_frequencies_at_gamma_cm-1": [-23, 63, 66, 77, 78, 98, 104, 106, 107, 110, 118, 121, 124, 128, 128, 148, 149, 151, 152, 171, 171, 180, 185, 199, 212, 216, 218, 222, 224, 230, 231, 238, 251, 256, 260, 264, 268, 268, 274, 286, 292, 307, 314, 321, 322, 326, 349, 349, 355, 373, 378, 382, 397, 401, 402, 406, 413, 421, 421, 428, 432, 475, 495, 550, 568, 569, 572, 578, 580, 595, 595, 612, 622, 639, 640, 878, 902, 912, 921, 927, 930, 965, 972, 975, 979, 986, 992, 994, 997, 1007, 1018, 1042, 1048, 1049, 1080, 1093, 1161, 1174, 1188], "highest_longitudinal_frequency_at_gamma_cm-1": 1202, "frequencies_at_zone_boundary_cm-1": {"q = (1/2, 1/2, 0)": [-16, 32, 54, 55, 70, 71, 74, 84, 87, 93, 99, 105, 107, 115, 123, 134, 138, 146, 151, 157, 164, 171, 173, 176, 184, 189, 198, 202, 204, 209, 210, 211, 220, 227, 230, 231, 252, 254, 265, 271, 276, 279, 296, 305, 318, 322, 327, 331, 343, 349, 357, 361, 371, 380, 385, 398, 402, 404, 411, 413, 419, 425, 430, 438, 482, 492, 552, 569, 573, 574, 579, 580, 594, 596, 616, 623, 635, 641, 890, 893, 912, 926, 931, 934, 966, 972, 978, 982, 988, 992, 994, 1000, 1018, 1035, 1047, 1054, 1080, 1086, 1129, 1169, 1181, 1196], "q = (1, 0, 1/2)": [18, 18, 53, 53, 63, 63, 82, 82, 94, 94, 100, 100, 117, 117, 128, 128, 140, 140, 154, 154, 166, 166, 179, 179, 186, 186, 195, 195, 206, 206, 214, 214, 221, 221, 232, 232, 253, 253, 266, 266, 282, 282, 295, 295, 315, 315, 329, 329, 345, 345, 366, 366, 381, 381, 392, 392, 404, 404, 409, 409, 421, 421, 430, 430, 486, 486, 564, 564, 573, 573, 578, 578, 594, 594, 619, 619, 638, 638, 893, 893, 919, 919, 930, 930, 969, 969, 977, 977, 992, 992, 997, 997, 1029, 1029, 1046, 1046, 1084, 1084, 1160, 1160, 1181, 1181], "q = (0, 0, 1/2)": [36, 36, 60, 60, 70, 70, 83, 83, 90, 90, 101, 101, 112, 112, 124, 124, 137, 137, 154, 154, 165, 165, 176, 176, 184, 184, 204, 204, 207, 207, 214, 214, 221, 221, 235, 235, 249, 249, 271, 271, 278, 278, 293, 293, 314, 314, 324, 324, 353, 353, 369, 369, 376, 376, 391, 391, 405, 405, 411, 411, 421, 421, 432, 432, 491, 491, 565, 565, 573, 573, 575, 575, 595, 595, 621, 621, 637, 637, 892, 892, 919, 919, 931, 931, 969, 969, 977, 977, 993, 993, 999, 999, 1027, 1027, 1044, 1044, 1085, 1085, 1156, 1156, 1183, 1183], "q = (1/2, 1/2, 1/2)": [39, 49, 54, 57, 66, 66, 74, 83, 87, 90, 94, 96, 98, 100, 110, 118, 123, 132, 139, 142, 148, 162, 175, 184, 187, 192, 203, 210, 219, 219, 222, 228, 232, 236, 245, 248, 251, 255, 265, 272, 276, 279, 291, 293, 311, 314, 322, 329, 338, 340, 354, 361, 376, 376, 386, 392, 401, 405, 410, 413, 418, 424, 428, 434, 481, 495, 562, 564, 570, 576, 577, 579, 594, 595, 617, 623, 638, 640, 878, 905, 916, 918, 929, 934, 968, 970, 975, 979, 990, 995, 996, 999, 1025, 1031, 1046, 1047, 1084, 1084, 1150, 1164, 1171, 1192], "q = (1, 0, 0)": [39, 48, 52, 61, 61, 62, 72, 82, 84, 88, 96, 96, 100, 107, 111, 118, 121, 122, 129, 139, 142, 178, 181, 185, 189, 194, 199, 211, 218, 218, 221, 223, 226, 240, 242, 253, 254, 261, 268, 268, 276, 281, 293, 303, 308, 315, 318, 325, 330, 347, 351, 355, 369, 379, 392, 398, 402, 404, 411, 413, 413, 424, 434, 434, 487, 492, 550, 571, 572, 576, 577, 578, 593, 595, 622, 624, 634, 639, 878, 912, 915, 921, 929, 932, 969, 972, 978, 980, 987, 991, 996, 1004, 1020, 1042, 1045, 1049, 1081, 1082, 1112, 1157, 1197, 1199]}, "dispersion_cm-1": {"(ζ, 0, 0)": {"ζ = 0": [-23, 0, 0, 0, 63, 66, 77, 78, 98, 104, 106, 107, 110, 118, 121, 124, 128, "…", 1092, 1101, 1174, 1188, 1192], "ζ = 1/2*": [33, 37, 43, 47, 64, 64, 79, 83, 90, 92, 95, 101, 112, 113, 119, "…", 1085, 1109, 1167, 1193, 1196], "ζ = 1": [39, 48, 52, 61, 61, 62, 72, 82, 84, 88, 96, 96, 100, 107, 111, 118, "…", 1082, 1112, 1157, 1197, 1199]}, "(0, ζ, 0)": {"ζ = 0": [-23, 0, 0, 0, 63, 66, 77, 78, 98, 104, 106, 107, 111, 119, 121, 124, 128, "…", 1093, 1126, 1161, 1185, 1202], "ζ = 1/2*": [34, 44, 45, 56, 60, 61, 76, 85, 86, 93, 98, 102, 106, 114, 118, "…", 1085, 1129, 1163, 1183, 1200], "ζ = 1": [39, 48, 52, 61, 61, 62, 72, 82, 84, 88, 96, 96, 100, 107, 111, 118, "…", 1082, 1112, 1157, 1197, 1199]}, "(0, 0, ζ)": {"ζ = 0": [-23, 0, 0, 0, 63, 66, 77, 78, 98, 105, 106, 107, 110, 118, 121, 125, 128, "…", 1093, 1124, 1174, 1183, 1188], "ζ = 1/4*": [12, 26, 41, 44, 68, 70, 73, 75, 92, 102, 104, 107, 112, 119, 123, "…", 1090, 1135, 1172, 1183, 1185], "ζ = 1/2": [36, 36, 60, 60, 70, 70, 83, 83, 90, 90, 101, 101, 112, 112, 124, 124, 137, 137, 154, 154, 165, 165, 176, 176, 184, 184, 204, 204, 207, 207, "…", 1027, 1027, 1044, 1044, 1085, 1085, 1156, 1156, 1183, 1183]}}, "density_of_states": {"bin_width_cm-1": 100, "percent_of_modes": [11, 16, 16, 12, 10, 8, 4, 0, 1, 12, 6, 4, 0], "percent_imaginary": 0.1}, "mean_frequency_cm-1": null, "zero_point_energy_meV_per_atom": null, "vibrational_entropy_J_per_K_mol_atoms": null, "isochoric_heat_capacity_J_per_K_mol_atoms": null}, "ground_state": {"method": "r²SCAN", "program": "our DFT code", "energy_above_hull_meV_per_atom": 0, "magnetic_order": "none"}, "notes_on_the_results": {"notes": ["There are imaginary modes at 2 of the 6 wavevectors that were calculated. The lowest calculated mode is 23i cm⁻¹ at Γ. It has 97% of its kinetic energy on O. O moves furthest. So the crystal would probably distort at 0 K, unless zero-point motion prevents it. Heat can make such a structure stable, which harmonic phonons can't show.", "The sums over the modes don't count as values, since they need every mode to be real. With every imaginary mode taken as a real one of the same size, the sums over the zone give a mean frequency of 464 cm⁻¹, a zero-point energy of 86.3 meV per atom, and at 298 K an entropy of 18.8 and a heat capacity of 16.8 J/(K·mol of atoms). The lowest gap in the spectrum runs from 438 to 475 cm⁻¹."]}, "run_times": {"this_property": ["Our DFT code, r²SCAN single point, 460 runs: from 13 s (34 atoms, 32 k-points) to 2.4 min (68 atoms, 16 k-points) on 16 vCPUs (Intel Xeon), summing to 4.8 h.", "Our DFT code, r²SCAN DFPT permittivity and Born charges with their ground state (34 atoms, 16 k-points, further k-points of its own for the field's response): 43 s on 16 vCPUs (Intel Xeon).", "phonopy, phonon spectrum and thermal properties from given force constants (34 atoms): 49 s on 4 vCPUs (Intel Xeon).", "phonopy, phonon density of states from given force constants (34 atoms): 16 s on 4 vCPUs (Intel Xeon).", "phonopy, phonon dispersion from given force constants (34 atoms): 2 s on 4 vCPUs (Intel Xeon).", "Together these used 77 vCPU-hours."]}}